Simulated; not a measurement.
{"material": "P6₃/mmc CuAlO₂(10-10) on Fm-3m MgO(100)", "family": "junctions of semiconductors and insulators", "design": {"substrate": "MgO", "film": "CuAlO2 P6_3/mmc", "fit": 1}, "method": "One abrupt interface between two stoichiometric slabs in vacuum, at 0 K, with the film strained to the substrate. Indices are on the axes of each space group's standard setting. Each crystal was relaxed beforehand in r²SCAN+rVV10 in VASP. The learned potential PET-MAD ranked its faces and endings, and with D3 chose the arrangement, and but for magnetic metals and some other magnets set the film's thinning and inner displacements and each slab's far face, which DFT holds as they are. r²SCAN+rVV10 in our DFT code (PAW, 480 eV, dipole correction) relaxed up to 6 Å on each side of the interface, and the same atoms of each slab alone, for up to three pairs of endings. The values are those of the pair with the highest work of separation less the cost of its two cuts, which is the potential's less what the bare slabs gain in DFT. Band edges are those of the unstrained bulk crystals in HSE06, plus any spin–orbit shift from r²SCAN in VASP, lined up by the atoms' potentials in each slab's middle, and followed to the interface along any field there.", "check_against_measurements": {"summary": "The valence offsets were compared with published measurements on 103 pairs, whatever face was measured, and the conduction offsets on 40, many of them derived from measured gaps. They were 0.91 and 0.93 eV off (root mean square). Half of the valence offsets were within 0.38 eV, but 19 missed by over 1 eV, and the worst by 3.9 eV. Sorted afterwards, those with a face that is said to be made neutral by a partly filled plane, or with a warning of a field, did no better than predicting no change, and those with a gap of over 6 eV were about 1.2 eV off. The work and the dipole are unchecked. About a fifth of the library was added after this comparison: most of its magnets, ordered alloys and semimetals, every crystal of over 24 atoms, and those with Pr, Nd or a noble gas.", "properties": {"valence offset": {"bar": "missed, with a mean error in a change of 0.92 eV, against a bar of 0.35 and 1.76 for predicting no change", "least_change_taken_as_resolved": "0.95 eV"}, "conduction offset": {"bar": "missed, with a mean error in a change of 0.70 eV, against a bar of 0.35 and 1.42 for predicting no change", "least_change_taken_as_resolved": "0.95 eV"}}}, "known_limit": "Our DFT code often warns that a k-mesh, which is shifted off Γ, lacks the crystal's symmetry. For 107 bulk crystals with that warning, the HSE06 gaps were within 0.1 eV of VASP's. Its effect on the slabs is untested.", "warnings": ["Nothing tests how far the two crystals would react in time, or whether this interface could be grown. Other faces, endings or oxygen contents can give very different values."], "substrate": {"formula": "MgO", "space_group": "Fm-3m", "lattice_lengths_A": [4.185, 4.185, 4.185], "face": "(100)", "cells_in_the_ending": 1, "outer_planes_before_relaxing": "MgO, MgO at 2.1 Å", "on_the_relaxed_bare_face": "each element's outermost atom lies at a depth of 0.0 Å for O and 0.0 Å for Mg", "hse06_gap_eV": 6.69, "r2scan_rvv10_gap_without_spin_orbit_coupling_eV": 5.78, "spin_orbit_coupling_included": false, "bare_ionisation_energy_eV": 6.3, "bare_electron_affinity_eV": -0.39}, "film": {"formula": "CuAlO2", "space_group": "P6_3/mmc", "lattice_lengths_A": [2.834, 2.834, 11.297], "face": "(10-10)", "cells_in_the_ending": 1, "outer_planes_before_relaxing": "CuO₂, Al₂ at 0.8 Å, CuO₂ at 1.6 Å, CuO₂ at 2.5 Å", "on_the_relaxed_bare_face": "each element's outermost atom lies at a depth of 0.0 Å for O, 0.0 Å for Cu and 0.8 Å for Al", "note": "The lattice lengths are the unstrained crystal's, and the bare levels the strained film's.", "hse06_gap_eV": 3.5, "r2scan_rvv10_gap_without_spin_orbit_coupling_eV": 2.26, "spin_orbit_coupling_included": true, "bare_ionisation_energy_eV": 5.82, "bare_electron_affinity_eV": 2.32}, "fit": "1 cell of CuAlO₂(10-10) on 4 of MgO(100), with [1-210] along [011], in 35.0 Å² and 136 atoms; the film is strained by +4.8% and +4.4% in the plane and −2.2% along its normal", "values": {"valence_offset_eV": 2.28, "conduction_offset_eV": -0.91, "work_of_separation_J_per_m2": 1.14, "shortest_distance_across_A": 1.94, "interface_dipole_eV": 1.8, "alignment": "straddling (type I), with the lower conduction edge in CuAlO₂ and the higher valence edge in CuAlO₂"}, "standard_errors": {}, "definitions": {"valence_offset_eV": "The film's valence edge less the substrate's.", "conduction_offset_eV": "The film's conduction edge less the substrate's.", "work_of_separation_J_per_m2": "The energy to part the interface into two relaxed slabs, with the film still strained.", "shortest_distance_across_A": "The shortest distance between an atom of the substrate and one of the film.", "interface_dipole_eV": "How far joining raises the film's levels against the substrate's, from where a common vacuum level puts them."}, "search": ["the learned potential PET-MAD, with D3's dispersion, relaxed 32 placings, and has a work of separation of 1.33 J/m² for this one", "MgO ends, before relaxing and in one cell of its face, in MgO, MgO at 2.1 Å", "CuAlO₂ ends, before relaxing and in one cell of its face, in CuO₂, Al₂ at 0.8 Å, CuO₂ at 1.6 Å, CuO₂ at 2.5 Å"], "other_endings": [], "bonding": "shortest distance across 1.94 Å (O–Mg, the film's atom first); contacts within 1.17 times their covalent radii and 0.7 Å of both atoms' shortest: O–Mg 5.7 per nm² at 1.94 Å, Al–O 5.7 per nm² at 2.09 Å", "structure": {"cell_A": [[2.959, 0.0, 0.0], [0.0, 11.836, 0.0], [0.0, 0.0, 50.4]], "symbols": "Mg O Mg O Mg O Mg O Mg O Mg O Mg O Mg O Mg O Mg O Mg O Mg O Mg O Mg O Mg O Mg O Mg O Mg O Mg O Mg O Mg O Mg O Mg O Mg O Mg O Mg O Mg O Mg O Mg O Mg O Mg O Mg O Mg O Mg O Mg O Mg O Cu O O Al Al Cu O O Cu O O Al Al Cu O O Cu O O Al Al Cu O O Cu O O Al Al Cu O O Cu O O Al Al Cu O O Cu O O Al Al Cu O O Cu O O Al Al Cu O O Cu O O Al Al Cu O O", "substrate_atoms": 72, "positions_from_the_learned_potential_A": [[2.96, 11.84, 6.92], [1.48, 1.48, 6.9], [1.48, 1.48, 9.0], [2.96, 11.84, 9.02], [2.96, 2.96, 11.1], [1.48, 1.48, 11.12], [1.48, 1.48, 13.2], [0.0, 2.96, 13.2], [0.0, 0.0, 15.29], [1.48, 1.48, 15.29], [1.48, 1.48, 17.38], [2.96, 0.0, 17.38], [0.0, 11.83, 19.49], [1.48, 1.47, 19.46], [1.48, 1.44, 21.59], [0.0, 11.83, 21.58], [0.0, 11.77, 23.75], [1.48, 1.36, 23.81], [2.96, 2.96, 6.92], [1.48, 4.44, 6.9], [1.48, 4.44, 9.0], [2.96, 2.96, 9.02], [2.96, 5.92, 11.1], [1.48, 4.44, 11.12], [1.48, 4.44, 13.2], [2.96, 5.92, 13.2], [0.0, 2.96, 15.29], [1.48, 4.44, 15.29], [1.48, 4.44, 17.38], [2.96, 2.96, 17.38], [0.0, 2.94, 19.48], [1.48, 4.44, 19.46], [1.48, 4.44, 21.52], [0.0, 2.91, 21.54], [0.0, 3.0, 23.6], [1.48, 4.44, 23.48], [2.96, 5.92, 6.92], [1.48, 7.4, 6.9], [1.48, 7.4, 9.0], [2.96, 5.92, 9.02], [2.96, 8.88, 11.1], [1.48, 7.4, 11.12], [1.48, 7.4, 13.2], [0.0, 8.88, 13.2], [2.96, 5.92, 15.29], [1.48, 7.4, 15.29], [1.48, 7.4, 17.38], [2.96, 5.92, 17.38], [0.0, 5.94, 19.48], [1.48, 7.41, 19.46], [1.48, 7.44, 21.59], [0.0, 5.97, 21.54], [0.0, 5.88, 23.6], [1.48, 7.52, 23.81], [2.96, 8.88, 6.92], [1.48, 10.36, 6.9], [1.48, 10.36, 9.0], [2.96, 8.88, 9.02], [2.96, 11.84, 11.1], [1.48, 10.36, 11.12], [1.48, 10.36, 13.2], [0.0, 11.84, 13.2], [0.0, 8.88, 15.29], [1.48, 10.36, 15.29], [1.48, 10.36, 17.38], [2.96, 8.88, 17.38], [0.0, 8.88, 19.49], [1.48, 10.36, 19.47], [1.48, 10.36, 21.61], [0.0, 8.88, 21.58], [0.0, 8.94, 23.75], [1.48, 10.36, 23.68], [1.48, 10.35, 43.48], [1.48, 0.4, 43.5], [1.48, 8.47, 43.5], [0.0, 1.2, 42.75], [0.0, 7.67, 42.75], [1.48, 4.44, 41.94], [1.48, 2.45, 42.08], [1.48, 6.42, 42.08], [0.0, 10.36, 41.07], [0.0, 0.46, 41.08], [0.0, 8.41, 41.08], [1.48, 1.51, 40.37], [1.48, 7.37, 40.37], [0.01, 4.44, 39.58], [0.0, 2.5, 39.58], [0.0, 6.37, 39.58], [1.48, 10.36, 38.76], [1.48, 0.49, 38.75], [1.49, 8.38, 38.75], [0.01, 1.48, 37.95], [0.01, 7.4, 37.96], [1.48, 4.44, 37.15], [1.49, 2.49, 37.15], [1.48, 6.39, 37.16], [0.0, 10.36, 36.36], [0.0, 0.47, 36.36], [0.01, 8.41, 36.36], [1.49, 1.48, 35.56], [1.48, 7.4, 35.56], [0.0, 4.44, 34.75], [0.01, 2.49, 34.75], [0.0, 6.39, 34.76], [1.48, 10.36, 33.97], [1.48, 0.47, 33.96], [1.49, 8.41, 33.96], [0.01, 1.48, 33.16], [0.01, 7.4, 33.16], [1.48, 4.44, 32.35], [1.49, 2.49, 32.35], [1.48, 6.39, 32.36], [0.0, 10.36, 31.57], [0.0, 0.47, 31.56], [0.01, 8.41, 31.56], [1.49, 1.48, 30.76], [1.48, 7.4, 30.76], [0.01, 4.44, 29.99], [0.01, 2.46, 29.96], [0.0, 6.42, 29.96], [1.49, 10.36, 29.13], [1.48, 0.42, 29.13], [1.48, 8.45, 29.13], [0.0, 1.44, 28.34], [0.0, 7.44, 28.35], [1.49, 4.44, 27.85], [1.48, 2.38, 27.64], [1.48, 6.49, 27.64], [0.01, 10.36, 26.63], [0.0, 0.44, 26.43], [0.0, 8.44, 26.43], [1.48, 1.66, 25.88], [1.48, 7.22, 25.89], [0.01, 4.44, 25.93], [0.01, 2.69, 25.51], [0.0, 6.19, 25.51]], "relaxed_positions_A": [[2.96, 11.84, 6.92], [1.48, 1.48, 6.9], [1.48, 1.48, 9.0], [2.96, 11.84, 9.02], [2.96, 2.96, 11.1], [1.48, 1.48, 11.12], [1.48, 1.48, 13.2], [0.0, 2.96, 13.2], [0.0, 0.0, 15.29], [1.48, 1.48, 15.29], [1.48, 1.48, 17.38], [2.96, 0.0, 17.38], [0.0, 11.83, 19.48], [1.48, 1.47, 19.48], [1.48, 1.44, 21.59], [0.0, 11.83, 21.6], [0.0, 11.77, 23.75], [1.48, 1.35, 23.86], [2.96, 2.96, 6.92], [1.48, 4.44, 6.9], [1.48, 4.44, 9.0], [2.96, 2.96, 9.02], [2.96, 5.92, 11.1], [1.48, 4.44, 11.12], [1.48, 4.44, 13.2], [2.96, 5.92, 13.2], [0.0, 2.96, 15.29], [1.48, 4.44, 15.29], [1.48, 4.44, 17.38], [2.96, 2.96, 17.38], [0.0, 2.94, 19.48], [1.48, 4.44, 19.48], [1.48, 4.44, 21.54], [0.0, 2.9, 21.57], [0.0, 3.0, 23.63], [1.48, 4.44, 23.52], [2.96, 5.92, 6.92], [1.48, 7.4, 6.9], [1.48, 7.4, 9.0], [2.96, 5.92, 9.02], [2.96, 8.88, 11.1], [1.48, 7.4, 11.12], [1.48, 7.4, 13.2], [0.0, 8.88, 13.2], [2.96, 5.92, 15.29], [1.48, 7.4, 15.29], [1.48, 7.4, 17.38], [2.96, 5.92, 17.38], [0.0, 5.94, 19.48], [1.48, 7.41, 19.48], [1.48, 7.44, 21.59], [0.0, 5.97, 21.57], [0.0, 5.88, 23.63], [1.48, 7.53, 23.86], [2.96, 8.88, 6.92], [1.48, 10.36, 6.9], [1.48, 10.36, 9.0], [2.96, 8.88, 9.02], [2.96, 11.84, 11.1], [1.48, 10.36, 11.12], [1.48, 10.36, 13.2], [0.0, 11.84, 13.2], [0.0, 8.88, 15.29], [1.48, 10.36, 15.29], [1.48, 10.36, 17.38], [2.96, 8.88, 17.38], [0.0, 8.88, 19.48], [1.48, 10.36, 19.49], [1.48, 10.36, 21.61], [0.0, 8.88, 21.6], [0.0, 8.95, 23.75], [1.48, 10.36, 23.69], [1.48, 10.35, 43.51], [1.48, 0.4, 43.53], [1.48, 8.47, 43.53], [-0.0, 1.2, 42.78], [0.0, 7.67, 42.78], [1.48, 4.44, 41.97], [1.48, 2.45, 42.11], [1.48, 6.42, 42.11], [0.0, 10.36, 41.1], [-0.0, 0.46, 41.11], [0.0, 8.41, 41.11], [1.48, 1.51, 40.39], [1.48, 7.37, 40.39], [0.0, 4.44, 39.61], [0.0, 2.5, 39.6], [0.0, 6.37, 39.61], [1.48, 10.36, 38.79], [1.48, 0.49, 38.78], [1.48, 8.38, 38.78], [0.0, 1.48, 37.98], [0.0, 7.4, 37.98], [1.48, 4.44, 37.18], [1.48, 2.49, 37.18], [1.48, 6.39, 37.18], [0.0, 10.36, 36.39], [0.0, 0.47, 36.39], [0.0, 8.41, 36.39], [1.48, 1.48, 35.58], [1.48, 7.4, 35.59], [0.0, 4.44, 34.78], [0.0, 2.49, 34.78], [0.0, 6.39, 34.78], [1.48, 10.36, 33.99], [1.48, 0.47, 33.99], [1.48, 8.41, 33.99], [0.0, 1.48, 33.18], [0.0, 7.4, 33.19], [1.48, 4.44, 32.38], [1.48, 2.49, 32.38], [1.48, 6.39, 32.39], [0.0, 10.36, 31.59], [0.0, 0.47, 31.59], [0.0, 8.41, 31.59], [1.48, 1.48, 30.79], [1.48, 7.4, 30.79], [0.0, 4.44, 30.03], [0.0, 2.46, 30.0], [0.0, 6.41, 30.0], [1.48, 10.36, 29.19], [1.48, 0.43, 29.17], [1.48, 8.45, 29.17], [0.0, 1.44, 28.37], [0.0, 7.44, 28.37], [1.48, 4.44, 27.89], [1.48, 2.39, 27.69], [1.48, 6.48, 27.69], [0.0, 10.36, 26.7], [0.0, 0.44, 26.53], [0.0, 8.43, 26.53], [1.48, 1.66, 25.92], [1.48, 7.21, 25.93], [0.0, 4.44, 25.95], [0.0, 2.68, 25.55], [0.0, 6.2, 25.55]], "largest_force_eV_per_A": 0.048}, "run_times": ["structure search with the learned potential PET-MAD and D3 (136 atoms): 239 s on 16 vCPUs (Intel Xeon).", "r²SCAN+rVV10 potentials and edges of a bulk crystal in our DFT code, 2 runs (2 to 8 atoms): 6 s each on 16 vCPUs (Intel Xeon).", "HSE06 band edges of a bulk crystal in our DFT code, 2 runs (2 to 8 atoms): 4 to 10 s each on 16 vCPUs (AMD EPYC, Intel Xeon).", "r²SCAN+rVV10 relaxation of a slab in our DFT code, 3 runs (64 to 136 atoms): 52 to 983 s each on 16 vCPUs (AMD EPYC, Intel Xeon).", "r²SCAN+rVV10 single point of a slab in our DFT code, 3 runs (64 to 136 atoms): 18 to 198 s each on 16 vCPUs (AMD EPYC, Intel Xeon)."]}